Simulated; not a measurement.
{"material": "Pm-3m MgPd(100) on Ia-3 In₂O₃(100)", "family": "metals on semiconductors and insulators", "design": {"substrate": "In2O3", "film": "MgPd", "fit": 1}, "method": "One abrupt interface between two stoichiometric slabs in vacuum, at 0 K, with the film strained to the substrate. Indices are on the axes of each space group's standard setting. Each crystal was relaxed beforehand in r²SCAN+rVV10 in VASP. The learned potential PET-MAD ranked its faces and endings, and with D3 chose the arrangement, and but for magnetic metals and some other magnets set the film's thinning and inner displacements and each slab's far face, which DFT holds as they are. r²SCAN+rVV10 in our DFT code (PAW, 480 eV, dipole correction) relaxed up to 6 Å on each side of the interface, and the same atoms of each slab alone, for up to three pairs of endings. The values are those of the pair with the highest work of separation less the cost of its two cuts, which is the potential's less what the bare slabs gain in DFT. That pair's bare substrate is then looked up in a table, made once beforehand, of the slabs that this library's calculations relaxed for the same cut of that face. The lowest in the same cell and on the same k-mesh is taken, unless one on another mesh, or in a smaller cell that tiles this one, is clearly lower. Any with more paired anions is passed over. The table's slab is run as it stands, in this cell and on this k-mesh, and here it's 0.41 J/m² lower than the search's own. So the work of separation, the substrate's bare levels and the dipole are that slab's. The bare film is the search's own, and may not be its lowest. The field that carries the joined cell's band edges to the interface is still fitted with the search's own slab. Band edges are those of the unstrained bulk crystals in HSE06, plus any spin–orbit shift, lined up by the atoms' potentials in each slab's middle, and followed to the interface along any field there. The spin–orbit shifts of In₂O₃ are from r²SCAN in VASP.", "check_against_measurements": {"summary": "The barriers were compared with published measurements on 249 pairs, whatever face was measured and with a pair's two barriers related by its measured gap, and were 0.45 eV off for electrons and 0.53 for holes (root mean square), with the largest misses on wide gaps. Their differences between two substrates under one metal beat predicting none, though for electrons only narrowly without the gaps of over 5 eV, but those between two metals on one substrate didn't: they were 0.44 eV off against 0.38, though 70% of those measured at 0.2 eV or more had the right sign. The works were compared with those of 62 pairs, mostly from liquid drops on ceramics or glass and then raised by 28% (the median by which the solid metals' calculated surface energies exceed their liquids' measured surface tensions), and were 0.76 J/m² too high on average, most of all on nitrides, SiC and diamond, and their differences were worse than predicting none (1.04 against 0.54 J/m²). The dipole is unchecked. Where two metals' barriers were calculated to differ by 0.65 eV or more, the measured difference was typically a third of that, so a ranking of metals is the calculation's, and may not hold in real contacts. The 25 electron barriers that were calculated at 0.6 eV or less, with 1.5 eV or more for holes, were 0.5 eV too low on average. About a fifth of the library was added after this comparison: most of its magnets, ordered alloys and semimetals, every crystal of over 24 atoms, and those with Pr, Nd or a noble gas. Eleven electron barriers with those metals, seven of them Cr's, were then 0.77 eV off, or 0.43 without Cr on BN, which was 2.2 eV too low. Three more were stopped unfinished.", "properties": {"electron barrier": {"bar": "missed, with an error in a change of substrate of 0.63 eV, against a bar of 0.40 and 1.31 for predicting no change", "least_change_taken_as_resolved": "0.65 eV"}, "hole barrier": {"bar": "missed, with an error in a change of substrate of 0.80 eV, against a bar of 0.40 and 1.71 for predicting no change", "least_change_taken_as_resolved": "0.8 eV"}}, "failed": {"a barrier's change between two metals on one substrate": "an error of 0.44 eV, against a bar of 0.40 and 0.38 for predicting no change", "work of separation": "an error in a change of 1.04 J/m², against a bar of 0.45 and 0.54 for predicting no change"}}, "known_limit": "Against measurements of liquid metals on crystals with a gap, this method's works of separation did worse than predicting no change. They are those of ideal, clean faces, and can be many times the measured ones, above all on diamond, SiC and nitrides.", "warnings": ["Only those faces of In₂O₃ that have small cells were tried, so it may have one of lower energy.", "Nothing tests how far the two crystals would react in time, or whether this interface could be grown. Other faces, endings or oxygen contents can give very different values."], "caution": "Some of these results are doubtful; see the notes after them.", "substrate": {"formula": "In2O3", "space_group": "Ia-3", "lattice_lengths_A": [10.15, 10.15, 10.15], "face": "(100)", "cells_in_the_ending": 1, "outer_planes_before_relaxing": "O, In₂ at 1.2 Å, In₂ at 1.5 Å, O₇ at 2.4 Å (the cut goes through a plane of O₈, and leaves it partly filled, with O)", "on_the_relaxed_bare_face": "each element's outermost atom lies at a depth of 0.0 Å for O and 1.2 Å for In", "hse06_gap_eV": 2.6, "r2scan_rvv10_gap_without_spin_orbit_coupling_eV": 1.61, "spin_orbit_coupling_included": true, "bare_ionisation_energy_eV": 8.23, "bare_electron_affinity_eV": 5.63}, "film": {"formula": "MgPd", "space_group": "Pm-3m", "lattice_lengths_A": [3.142, 3.142, 3.142], "face": "(100)", "cells_in_the_ending": 1, "outer_planes_before_relaxing": "Mg, Pd at 1.6 Å", "on_the_relaxed_bare_face": "each element's outermost atom lies at a depth of 0.0 Å for Mg and 1.4 Å for Pd", "note": "The lattice lengths are the unstrained crystal's, and the bare levels the strained film's.", "bare_work_function_eV": 2.92}, "fit": "10 cells of MgPd(100) on 1 of In₂O₃(100), with [03-1] along [001], in 103.0 Å² and 240 atoms; the film is strained by +2.1% and +2.1% in the plane and −2.8% along its normal", "values": {"electron_barrier_eV": -0.66, "hole_barrier_eV": 3.26, "work_of_separation_J_per_m2": 2.64, "shortest_distance_across_A": 1.93, "interface_dipole_eV": -2.05}, "standard_errors": {"electron_barrier_eV": 0.66, "hole_barrier_eV": 0.66, "interface_dipole_eV": 0.66}, "definitions": {"electron_barrier_eV": "The substrate's conduction edge less the Fermi level.", "hole_barrier_eV": "The Fermi level less the substrate's valence edge.", "work_of_separation_J_per_m2": "The energy to part the interface into two relaxed slabs, with the film still strained.", "shortest_distance_across_A": "The shortest distance between an atom of the substrate and one of the film.", "interface_dipole_eV": "How far joining raises the film's levels against the substrate's, from where a common vacuum level puts them.", "standard_errors": "Rough allowances for tied endings, a field in a slab, charge in r²SCAN's bands or a semimetal's gap on the k-mesh. They aren't statistical, and leave out the method's own error."}, "search": ["the learned potential PET-MAD, with D3's dispersion, relaxed 64 placings of 4 pairs of endings, and has a work of separation of 2.96 J/m² for this one, against its own bare slabs", "In₂O₃ ends, before relaxing and in one cell of its face, in O, In₂ at 1.2 Å, In₂ at 1.5 Å, O₇ at 2.4 Å (the cut goes through a plane of O₈, and leaves it partly filled, with O)", "MgPd ends, before relaxing and in one cell of its face, in Mg, Pd at 1.6 Å"], "other_endings": ["with MgPd ending in Pd, Mg at 1.6 Å, the search's own cells rank 0.98 J/m² behind in the same DFT, and that pair was taken no further", "with In₂O₃ ending in O₂, In₂ at 1.2 Å, In₂ at 1.5 Å, O₆ at 2.3 Å (the cut goes through a plane of O₈, and leaves it partly filled, with O₂), the search's own cells rank 1.13 J/m² behind in the same DFT, and that pair was taken no further"], "bonding": "shortest distance across 1.93 Å (Mg–O, the film's atom first); contacts within 1.17 times their covalent radii and 0.7 Å of both atoms' shortest: Mg–O 19.4 per nm² at 1.93–2.24 Å, Pd–In 7.8 per nm² at 2.61–3.06 Å, Mg–In 3.9 per nm² at 2.74–3.30 Å", "structure": {"cell_A": [[10.15, 0.0, 0.0], [0.0, 10.15, 0.0], [0.0, 0.0, 46.08]], "symbols": "O In In In In O O O O O O O O O O O In In In In In In In In O O O O O O O O O O O O In In In In In In In In O O O O O O O O O O O O In In In In In In In In O O O O O O O O O O O O In In In In In In In In O O O O O O O O O O O O In In In In In In In In O O O O O O O O O O O O In In In In In In In In O O O O O O O O O O O O In In In In In In In In O O O O O O O O O O O In In In In O Pd Mg Pd Mg Pd Mg Pd Mg Pd Mg Pd Mg Pd Mg Pd Mg Pd Mg Pd Mg Pd Mg Pd Mg Pd Mg Pd Mg Pd Mg Pd Mg Pd Mg Pd Mg Pd Mg Pd Mg Pd Mg Pd Mg Pd Mg Pd Mg Pd Mg Pd Mg Pd Mg Pd Mg Pd Mg Pd Mg Pd Mg Pd Mg Pd Mg Pd Mg Pd Mg Pd Mg Pd Mg Pd Mg Pd Mg Pd Mg", "substrate_atoms": 160, "positions_from_the_learned_potential_A": [[9.06, 6.18, 6.64], [4.91, 7.55, 8.17], [9.81, 7.58, 7.85], [2.46, 0.05, 8.38], [8.01, 5.12, 8.06], [1.59, 8.31, 8.3], [9.25, 3.57, 8.86], [6.76, 7.0, 8.4], [3.76, 1.6, 8.75], [3.71, 6.11, 8.95], [8.89, 9.05, 8.94], [6.85, 0.97, 8.94], [6.5, 4.15, 9.13], [1.1, 1.17, 9.39], [9.12, 6.37, 9.52], [4.01, 9.01, 9.25], [7.69, 7.78, 10.25], [7.72, 2.53, 9.97], [2.57, 2.4, 10.31], [2.56, 7.49, 10.2], [5.23, 0.53, 10.08], [10.04, 4.73, 10.39], [10.08, 9.92, 10.37], [5.19, 5.23, 10.28], [9.01, 1.28, 11.26], [3.97, 3.8, 11.19], [6.16, 8.99, 11.16], [1.17, 6.22, 11.21], [3.58, 1.02, 11.56], [1.59, 8.98, 11.45], [6.66, 6.25, 11.5], [8.54, 3.94, 11.63], [3.91, 6.59, 11.65], [6.3, 1.67, 11.63], [8.94, 8.68, 11.78], [1.24, 3.5, 11.56], [2.58, 5.07, 12.44], [7.54, 0.09, 12.43], [9.78, 2.54, 12.78], [0.34, 7.61, 12.77], [5.43, 7.64, 12.73], [4.77, 2.49, 12.79], [7.59, 5.09, 13.1], [2.55, 10.12, 13.09], [6.28, 3.51, 13.86], [3.87, 8.58, 13.86], [1.2, 1.57, 13.86], [8.95, 6.64, 13.86], [6.64, 9.04, 13.95], [8.58, 1.11, 13.95], [3.51, 3.96, 13.95], [1.57, 6.19, 13.95], [1.11, 8.95, 14.32], [6.19, 6.28, 14.32], [3.96, 1.2, 14.32], [9.04, 3.87, 14.32], [2.54, 2.54, 15.29], [2.54, 7.61, 15.29], [7.61, 7.61, 15.29], [7.61, 2.54, 15.29], [0.0, 5.42, 15.29], [5.08, 9.81, 15.29], [5.08, 4.73, 15.29], [0.0, 0.34, 15.29], [3.96, 6.28, 16.26], [9.04, 8.95, 16.26], [1.11, 3.87, 16.26], [6.19, 1.2, 16.26], [8.58, 6.19, 16.63], [6.64, 3.96, 16.63], [1.57, 1.11, 16.63], [3.51, 9.04, 16.63], [8.95, 1.57, 16.72], [1.2, 6.64, 16.72], [3.87, 3.51, 16.72], [6.28, 8.58, 16.72], [7.61, 0.0, 17.49], [2.54, 5.08, 17.49], [4.73, 7.61, 17.83], [5.42, 2.54, 17.83], [0.34, 2.54, 17.83], [9.81, 7.61, 17.83], [2.54, 0.0, 18.17], [7.61, 5.08, 18.17], [1.2, 8.58, 18.94], [8.95, 3.51, 18.94], [6.28, 6.64, 18.94], [3.87, 1.57, 18.94], [1.57, 3.96, 19.03], [3.51, 6.19, 19.03], [8.58, 9.04, 19.03], [6.64, 1.11, 19.03], [6.19, 3.87, 19.4], [1.11, 1.2, 19.4], [9.04, 6.28, 19.4], [3.96, 8.95, 19.4], [7.61, 7.61, 20.37], [7.61, 2.54, 20.37], [2.54, 2.54, 20.37], [2.54, 7.61, 20.37], [5.08, 0.34, 20.37], [0.0, 4.73, 20.37], [0.0, 9.81, 20.37], [5.08, 5.42, 20.37], [9.04, 1.2, 21.34], [3.96, 3.87, 21.34], [6.19, 8.95, 21.34], [1.11, 6.28, 21.34], [3.51, 1.11, 21.7], [1.57, 9.04, 21.7], [6.64, 6.19, 21.7], [8.58, 3.96, 21.7], [3.87, 6.64, 21.79], [6.28, 1.57, 21.79], [8.95, 8.58, 21.79], [1.2, 3.51, 21.79], [2.51, 5.09, 22.59], [7.63, 0.02, 22.53], [9.82, 2.54, 22.86], [0.34, 7.61, 22.88], [5.42, 7.6, 22.88], [4.75, 2.58, 22.83], [7.62, 5.06, 23.19], [2.48, 0.08, 23.15], [6.31, 3.49, 24.02], [3.86, 8.69, 23.86], [1.22, 1.62, 24.05], [8.97, 6.62, 24.01], [6.68, 9.04, 24.14], [8.64, 1.1, 24.12], [3.52, 3.98, 24.13], [1.5, 6.23, 24.27], [1.05, 9.08, 24.39], [6.31, 6.28, 24.46], [3.97, 1.29, 24.4], [9.07, 3.87, 24.43], [2.59, 2.5, 25.44], [2.49, 7.88, 25.31], [7.72, 7.62, 25.36], [7.72, 2.56, 25.39], [9.97, 5.35, 25.6], [5.07, 9.9, 25.19], [5.18, 4.72, 25.37], [0.06, 0.47, 25.53], [3.93, 6.38, 25.84], [9.17, 8.92, 26.43], [1.24, 3.78, 26.47], [6.32, 1.06, 26.22], [6.73, 3.99, 26.81], [1.73, 1.05, 26.9], [3.8, 9.13, 26.67], [8.95, 1.67, 26.95], [1.7, 7.4, 27.35], [3.99, 3.56, 26.87], [6.56, 7.9, 27.12], [7.64, 10.0, 27.47], [2.54, 5.31, 26.92], [5.47, 2.32, 27.76], [9.93, 5.51, 28.61], [4.0, 5.97, 28.37], [6.38, 2.92, 39.44], [7.39, 4.95, 38.1], [6.38, 2.92, 36.53], [7.39, 4.95, 35.04], [6.4, 2.98, 33.5], [7.41, 4.96, 31.86], [6.27, 2.96, 30.3], [7.15, 4.75, 28.57], [7.39, 10.03, 39.44], [8.41, 1.91, 38.1], [7.4, 10.03, 36.53], [8.41, 1.91, 35.04], [7.37, 10.03, 33.55], [8.37, 1.79, 31.89], [8.21, 9.77, 30.03], [8.59, 2.01, 28.88], [8.41, 6.98, 39.44], [9.42, 9.01, 38.1], [8.41, 6.98, 36.53], [9.42, 9.01, 35.04], [8.4, 6.95, 33.51], [9.43, 9.03, 32.18], [8.7, 7.0, 30.49], [0.01, 8.3, 28.03], [3.33, 1.91, 39.44], [4.35, 3.94, 38.1], [3.34, 1.91, 36.53], [4.35, 3.94, 35.04], [3.3, 1.93, 33.58], [4.26, 3.92, 31.94], [3.43, 1.79, 30.17], [4.07, 4.2, 29.09], [4.35, 9.01, 39.44], [5.36, 0.89, 38.1], [4.35, 9.01, 36.53], [5.36, 0.89, 35.04], [4.36, 8.97, 33.53], [5.3, 0.99, 32.2], [4.12, 8.76, 30.37], [5.76, 0.35, 29.65], [5.36, 5.97, 39.44], [6.38, 8.0, 38.1], [5.37, 5.97, 36.53], [6.38, 8.0, 35.04], [5.37, 5.98, 33.48], [6.43, 8.1, 31.91], [5.45, 6.03, 30.51], [6.82, 7.75, 29.06], [0.29, 0.89, 39.44], [1.3, 2.92, 38.1], [0.29, 0.89, 36.53], [1.3, 2.92, 35.04], [0.31, 0.9, 33.57], [1.33, 2.79, 31.97], [0.5, 0.98, 30.33], [1.23, 2.54, 28.21], [1.3, 8.0, 39.44], [2.32, 10.03, 38.1], [1.31, 8.0, 36.53], [2.32, 10.03, 35.04], [1.34, 8.02, 33.55], [2.43, 10.08, 31.95], [1.06, 8.45, 30.51], [2.78, 10.04, 28.13], [2.32, 4.95, 39.44], [3.33, 6.98, 38.1], [2.32, 4.95, 36.53], [3.33, 6.98, 35.04], [2.28, 4.9, 33.5], [3.25, 6.88, 31.99], [1.94, 4.68, 30.39], [4.67, 7.51, 27.3], [9.42, 3.94, 39.44], [0.29, 5.97, 38.1], [9.43, 3.94, 36.53], [0.29, 5.97, 35.04], [9.41, 3.9, 33.47], [0.33, 5.98, 31.99], [9.42, 3.77, 30.5], [2.56, 7.01, 29.17]], "relaxed_positions_A": [[9.06, 6.18, 6.64], [4.91, 7.55, 8.17], [9.81, 7.58, 7.85], [2.46, 0.05, 8.38], [8.01, 5.12, 8.06], [1.59, 8.31, 8.3], [9.25, 3.57, 8.86], [6.76, 7.0, 8.4], [3.76, 1.6, 8.75], [3.71, 6.11, 8.95], [8.89, 9.05, 8.94], [6.85, 0.97, 8.94], [6.5, 4.15, 9.13], [1.1, 1.17, 9.39], [9.12, 6.37, 9.52], [4.01, 9.01, 9.25], [7.69, 7.78, 10.25], [7.72, 2.53, 9.97], [2.57, 2.4, 10.31], [2.56, 7.49, 10.2], [5.23, 0.53, 10.08], [10.04, 4.73, 10.39], [10.08, 9.92, 10.37], [5.19, 5.23, 10.28], [9.01, 1.28, 11.26], [3.97, 3.8, 11.19], [6.16, 8.99, 11.16], [1.17, 6.22, 11.21], [3.58, 1.02, 11.56], [1.59, 8.98, 11.45], [6.66, 6.25, 11.5], [8.54, 3.94, 11.63], [3.91, 6.59, 11.65], [6.3, 1.67, 11.63], [8.94, 8.68, 11.78], [1.24, 3.5, 11.56], [2.58, 5.07, 12.44], [7.54, 0.09, 12.43], [9.78, 2.54, 12.78], [0.34, 7.61, 12.77], [5.43, 7.64, 12.73], [4.77, 2.49, 12.79], [7.59, 5.09, 13.1], [2.55, 10.12, 13.09], [6.28, 3.51, 13.86], [3.87, 8.58, 13.86], [1.2, 1.57, 13.86], [8.95, 6.64, 13.86], [6.64, 9.04, 13.95], [8.58, 1.11, 13.95], [3.51, 3.96, 13.95], [1.57, 6.19, 13.95], [1.11, 8.95, 14.32], [6.19, 6.28, 14.32], [3.96, 1.2, 14.32], [9.04, 3.87, 14.32], [2.54, 2.54, 15.29], [2.54, 7.61, 15.29], [7.61, 7.61, 15.29], [7.61, 2.54, 15.29], [0.0, 5.42, 15.29], [5.08, 9.81, 15.29], [5.08, 4.73, 15.29], [0.0, 0.34, 15.29], [3.96, 6.28, 16.26], [9.04, 8.95, 16.26], [1.11, 3.87, 16.26], [6.19, 1.2, 16.26], [8.58, 6.19, 16.63], [6.64, 3.96, 16.63], [1.57, 1.11, 16.63], [3.51, 9.04, 16.63], [8.95, 1.57, 16.72], [1.2, 6.64, 16.72], [3.87, 3.51, 16.72], [6.28, 8.58, 16.72], [7.61, 0.0, 17.49], [2.54, 5.08, 17.49], [4.73, 7.61, 17.83], [5.42, 2.54, 17.83], [0.34, 2.54, 17.83], [9.81, 7.61, 17.83], [2.54, 0.0, 18.17], [7.61, 5.08, 18.17], [1.2, 8.58, 18.94], [8.95, 3.51, 18.94], [6.28, 6.64, 18.94], [3.87, 1.57, 18.94], [1.57, 3.96, 19.03], [3.51, 6.19, 19.03], [8.58, 9.04, 19.03], [6.64, 1.11, 19.03], [6.19, 3.87, 19.4], [1.11, 1.2, 19.4], [9.04, 6.28, 19.4], [3.96, 8.95, 19.4], [7.61, 7.61, 20.37], [7.61, 2.54, 20.37], [2.54, 2.54, 20.37], [2.54, 7.61, 20.37], [5.08, 0.34, 20.37], [0.0, 4.73, 20.37], [0.0, 9.81, 20.37], [5.08, 5.42, 20.37], [9.04, 1.2, 21.34], [3.96, 3.87, 21.34], [6.19, 8.95, 21.34], [1.11, 6.28, 21.34], [3.51, 1.11, 21.7], [1.57, 9.04, 21.7], [6.64, 6.19, 21.7], [8.58, 3.96, 21.7], [3.87, 6.64, 21.79], [6.28, 1.57, 21.79], [8.95, 8.58, 21.79], [1.2, 3.51, 21.79], [2.51, 5.1, 22.59], [7.64, 0.02, 22.54], [9.81, 2.55, 22.88], [0.34, 7.6, 22.88], [5.41, 7.6, 22.9], [4.75, 2.57, 22.83], [7.62, 5.06, 23.21], [2.53, -0.0, 23.18], [6.31, 3.54, 24.02], [3.85, 8.61, 23.96], [1.2, 1.55, 23.95], [8.89, 6.61, 23.94], [6.73, 9.02, 24.12], [8.6, 1.15, 24.16], [3.5, 3.93, 24.04], [1.47, 6.22, 24.19], [1.08, 8.98, 24.43], [6.03, 6.42, 24.74], [4.0, 1.24, 24.37], [9.08, 3.92, 24.46], [2.56, 2.47, 25.33], [2.44, 7.77, 25.5], [7.86, 7.68, 25.35], [7.73, 2.64, 25.52], [10.12, 5.39, 25.6], [5.14, 9.92, 25.2], [5.05, 4.63, 25.37], [0.06, 0.42, 25.43], [3.55, 6.07, 26.14], [9.19, 9.04, 26.45], [1.16, 3.67, 26.37], [6.33, 1.14, 26.3], [6.67, 4.02, 26.87], [1.74, 0.95, 26.73], [4.12, 8.92, 26.68], [9.05, 1.78, 27.06], [1.84, 8.16, 27.59], [3.94, 3.36, 26.75], [6.78, 8.0, 27.08], [7.59, 9.99, 27.5], [2.47, 4.82, 27.52], [5.41, 2.39, 27.89], [10.07, 5.83, 28.8], [5.0, 6.35, 28.46], [6.32, 2.88, 39.55], [7.33, 4.91, 38.22], [6.32, 2.88, 36.64], [7.33, 4.91, 35.15], [6.34, 2.89, 33.62], [7.42, 4.82, 32.09], [6.3, 2.99, 30.42], [7.3, 4.81, 28.61], [7.33, 9.98, 39.55], [8.35, 1.86, 38.22], [7.34, 9.99, 36.64], [8.35, 1.86, 35.15], [7.37, 10.05, 33.68], [8.36, 1.73, 31.95], [8.17, 9.58, 30.01], [8.46, 1.94, 29.03], [8.35, 6.94, 39.55], [9.36, 8.97, 38.22], [8.35, 6.94, 36.64], [9.36, 8.97, 35.15], [8.35, 6.93, 33.6], [9.46, 8.98, 32.16], [8.39, 6.84, 30.58], [0.06, 8.71, 28.19], [3.27, 1.86, 39.55], [4.29, 3.89, 38.22], [3.28, 1.87, 36.64], [4.29, 3.89, 35.15], [3.18, 1.9, 33.64], [4.24, 3.88, 32.09], [3.5, 1.83, 30.21], [4.47, 4.66, 29.4], [4.29, 8.97, 39.55], [5.3, 0.85, 38.22], [4.29, 8.97, 36.64], [5.3, 0.85, 35.15], [4.26, 8.94, 33.63], [5.17, 0.95, 32.27], [4.13, 8.95, 30.7], [5.8, 0.4, 29.74], [5.3, 5.92, 39.55], [6.32, 7.95, 38.22], [5.31, 5.93, 36.64], [6.32, 7.95, 35.15], [5.31, 5.95, 33.69], [6.46, 8.29, 32.03], [5.54, 6.16, 31.01], [6.38, 7.7, 29.02], [0.23, 0.85, 39.55], [1.24, 2.88, 38.22], [0.23, 0.85, 36.64], [1.24, 2.88, 35.15], [0.25, 0.89, 33.62], [1.28, 2.82, 31.82], [0.46, 0.78, 30.25], [0.74, 2.29, 27.81], [1.24, 7.95, 39.55], [2.26, 9.98, 38.22], [1.25, 7.96, 36.64], [2.26, 9.98, 35.15], [1.27, 7.94, 33.64], [2.22, 10.04, 32.0], [1.09, 7.9, 30.6], [2.84, 9.92, 27.88], [2.26, 4.91, 39.55], [3.27, 6.94, 38.22], [2.26, 4.91, 36.64], [3.27, 6.94, 35.15], [2.23, 4.85, 33.6], [3.17, 6.84, 32.02], [2.03, 4.86, 30.17], [5.09, 7.18, 26.63], [9.36, 3.89, 39.55], [0.23, 5.92, 38.22], [9.37, 3.9, 36.64], [0.23, 5.92, 35.15], [9.4, 3.81, 33.58], [0.25, 5.85, 32.08], [9.3, 3.86, 30.48], [3.14, 7.26, 28.9]], "largest_force_eV_per_A": 0.044}, "notes_on_the_results": {"warnings": ["Alone, the slab of In₂O₃ has states deep in its gap, as a face that isn't fully reconstructed does. Its bare levels, the dipole and the work may therefore be far from a real surface's, and so may the line-up where the crystals hardly bond.", "The Fermi level has reached r²SCAN's own conduction band, whose carriers hold it back, so the barriers are less sure. The edges are read just behind the relaxed atoms.", "A negative barrier's size isn't reliable, since the edges were corrected after the charge had settled, and the k-mesh misses the band's extremum. It means that there is little or no barrier, and that the other is about the gap.", "The joined cell has rearranged, moving an atom of O in In₂O₃ by 4.2 Å and an atom of Mg in MgPd by 3.2 Å, and another search could end elsewhere.", "The crystals have begun to react or mix, and the values include that. These atoms have lost at least half of their shortest bonds to their own crystal, and are bonded to the other: 2 O of In₂O₃ (from In to Mg), 1 In of In₂O₃ (from O to Pd) and 1 Mg of MgPd (from Pd to O).", "Alone, the slab of In₂O₃ has rearranged, moving an atom of O by 2.9 Å. Its bare levels are that slab's, and the work is measured against it.", "The method joins the film to the table's slab again only where under 0.5 J/m² of work is left, so this joined cell is the search's own, and may not be the lowest. A lower one would have a higher work, and could have another line-up and dipole.", "The comparison with measurements had each search's own bare slabs and joined cell, so it doesn't test a work that is found this way."]}, "run_times": ["structure search with the learned potential PET-MAD and D3 (240 atoms): 1,404 s on 16 vCPUs (AMD EPYC).", "r²SCAN+rVV10 potentials and edges of a bulk crystal in our DFT code (40 atoms): 42 s on 16 vCPUs (Intel Xeon).", "HSE06 band edges of a bulk crystal in our DFT code (40 atoms): 15 s on 60 vCPUs (AMD EPYC).", "r²SCAN+rVV10 relaxation of a slab in our DFT code, 7 runs (80 to 240 atoms): 130 to 1,596 s each on 16 vCPUs (AMD EPYC, Intel Xeon).", "r²SCAN+rVV10 single point of a slab in our DFT code, 3 runs (240 atoms): 578 to 639 s each on 60 vCPUs (AMD EPYC, Intel Xeon).", "r²SCAN+rVV10 single point of a slab in our DFT code, 4 runs (80 to 160 atoms): 134 to 224 s each on 16 vCPUs (AMD EPYC, Intel Xeon).", "r²SCAN+rVV10 single point of the table's slab in our DFT code (160 atoms): 214 s on 16 vCPUs (AMD EPYC).", "HSE06 band edges of In₂O₃, at listed points and over the zone, in our DFT code (40 atoms): 23 s on 16 vCPUs (Intel Xeon)."]}